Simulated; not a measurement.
{"material": "Fm-3m Al(111) on R-3m Cs₂O(0001)", "family": "metals on semiconductors and insulators", "design": {"substrate": "Cs2O", "film": "Al", "fit": 1}, "method": "One abrupt interface between two stoichiometric slabs in vacuum, at 0 K, with the film strained to the substrate. Indices are on the axes of each space group's standard setting. Each crystal was relaxed beforehand in r²SCAN+rVV10 in VASP. The learned potential PET-MAD ranked its faces and endings, and with D3 chose the arrangement, and but for magnetic metals and some other magnets set the film's thinning and inner displacements and each slab's far face, which DFT holds as they are. r²SCAN+rVV10 in our DFT code (PAW, 480 eV, dipole correction) relaxed up to 6 Å on each side of the interface, and the same atoms of each slab alone, for up to three pairs of endings. The values are those of the pair with the highest work of separation less the cost of its two cuts, which is the potential's less what the bare slabs gain in DFT. Band edges are those of the unstrained bulk crystals in HSE06, plus any spin–orbit shift from r²SCAN in VASP, lined up by the atoms' potentials in each slab's middle, and followed to the interface along any field there.", "check_against_measurements": {"summary": "The barriers were compared with published measurements on 249 pairs, whatever face was measured and with a pair's two barriers related by its measured gap, and were 0.45 eV off for electrons and 0.53 for holes (root mean square), with the largest misses on wide gaps. Their differences between two substrates under one metal beat predicting none, though for electrons only narrowly without the gaps of over 5 eV, but those between two metals on one substrate didn't: they were 0.44 eV off against 0.38, though 70% of those measured at 0.2 eV or more had the right sign. The works were compared with those of 62 pairs, mostly from liquid drops on ceramics or glass and then raised by 28% (the median by which the solid metals' calculated surface energies exceed their liquids' measured surface tensions), and were 0.76 J/m² too high on average, most of all on nitrides, SiC and diamond, and their differences were worse than predicting none (1.04 against 0.54 J/m²). The dipole is unchecked. Where two metals' barriers were calculated to differ by 0.65 eV or more, the measured difference was typically a third of that, so a ranking of metals is the calculation's, and may not hold in real contacts. The 25 electron barriers that were calculated at 0.6 eV or less, with 1.5 eV or more for holes, were 0.5 eV too low on average. About a fifth of the library was added after this comparison: most of its magnets, ordered alloys and semimetals, every crystal of over 24 atoms, and those with Pr, Nd or a noble gas. Eleven electron barriers with those metals, seven of them Cr's, were then 0.77 eV off, or 0.43 without Cr on BN, which was 2.2 eV too low. Three more were stopped unfinished.", "properties": {"electron barrier": {"bar": "missed, with an error in a change of substrate of 0.63 eV, against a bar of 0.40 and 1.31 for predicting no change", "least_change_taken_as_resolved": "0.65 eV"}, "hole barrier": {"bar": "missed, with an error in a change of substrate of 0.80 eV, against a bar of 0.40 and 1.71 for predicting no change", "least_change_taken_as_resolved": "0.8 eV"}}, "failed": {"a barrier's change between two metals on one substrate": "an error of 0.44 eV, against a bar of 0.40 and 0.38 for predicting no change", "work of separation": "an error in a change of 1.04 J/m², against a bar of 0.45 and 0.54 for predicting no change"}}, "known_limit": "Against measurements of liquid metals on crystals with a gap, this method's works of separation did worse than predicting no change. They are those of ideal, clean faces, and can be many times the measured ones, above all on diamond, SiC and nitrides. Our DFT code often warns that a k-mesh, which is shifted off Γ, lacks the crystal's symmetry. For 107 bulk crystals with that warning, the HSE06 gaps were within 0.1 eV of VASP's. Its effect on the slabs is untested.", "warnings": ["Nothing tests how far the two crystals would react in time, or whether this interface could be grown. Other faces, endings or oxygen contents can give very different values."], "caution": "Some of these results are doubtful; see the notes after them.", "substrate": {"formula": "Cs2O", "space_group": "R-3m", "lattice_lengths_A": [4.155, 4.155, 19.272], "face": "(0001)", "cells_in_the_ending": 1, "outer_planes_before_relaxing": "Cs, O at 1.5 Å", "on_the_relaxed_bare_face": "each element's outermost atom lies at a depth of 0.0 Å for Cs and 1.5 Å for O", "hse06_gap_eV": 2.27, "r2scan_rvv10_gap_without_spin_orbit_coupling_eV": 1.58, "spin_orbit_coupling_included": true, "bare_ionisation_energy_eV": 2.23, "bare_electron_affinity_eV": -0.03}, "film": {"formula": "Al", "space_group": "Fm-3m", "lattice_lengths_A": [3.978, 3.978, 3.978], "face": "(111)", "cells_in_the_ending": 1, "outer_planes_before_relaxing": "Al, Al at 2.3 Å", "note": "The lattice lengths are the unstrained crystal's, and the bare levels the strained film's.", "bare_work_function_eV": 4.03}, "fit": "9 cells of Al(111) on 4 of Cs₂O(0001), with [1-10] along [1-210], in 59.8 Å² and 90 atoms; the film is strained by −1.5% and −1.5% in the plane and +1.4% along its normal", "values": {"electron_barrier_eV": 1.65, "hole_barrier_eV": 0.62, "work_of_separation_J_per_m2": 0.42, "shortest_distance_across_A": 3.82, "interface_dipole_eV": 2.41}, "standard_errors": {"electron_barrier_eV": 0.2, "hole_barrier_eV": 0.2, "interface_dipole_eV": 0.2}, "definitions": {"electron_barrier_eV": "The substrate's conduction edge less the Fermi level.", "hole_barrier_eV": "The Fermi level less the substrate's valence edge.", "work_of_separation_J_per_m2": "The energy to part the interface into two relaxed slabs, with the film still strained.", "shortest_distance_across_A": "The shortest distance between an atom of the substrate and one of the film.", "interface_dipole_eV": "How far joining raises the film's levels against the substrate's, from where a common vacuum level puts them.", "standard_errors": "Rough allowances for tied endings, a field in a slab, charge in r²SCAN's bands or a semimetal's gap on the k-mesh. They aren't statistical, and leave out the method's own error."}, "search": ["the learned potential PET-MAD, with D3's dispersion, relaxed 32 placings, and has a work of separation of 0.50 J/m² for this one", "Cs₂O ends, before relaxing and in one cell of its face, in Cs, O at 1.5 Å"], "other_endings": [], "bonding": "shortest distance across 3.82 Å (Al–Cs, the film's atom first); contacts within 1.17 times their covalent radii and 0.7 Å of both atoms' shortest: Al–Cs 15.1 per nm² at 3.82–4.24 Å", "structure": {"cell_A": [[8.309, 0.0, 0.0], [-4.155, 7.196, 0.0], [0.0, 0.0, 44.8]], "symbols": "Cs O Cs Cs O Cs Cs O Cs Cs O Cs Cs O Cs Cs O Cs Cs O Cs Cs O Cs Cs O Cs Cs O Cs Cs O Cs Cs O Cs Al Al Al Al Al Al Al Al Al Al Al Al Al Al Al Al Al Al Al Al Al Al Al Al Al Al Al Al Al Al Al Al Al Al Al Al Al Al Al Al Al Al Al Al Al Al Al Al Al Al Al Al Al Al", "substrate_atoms": 36, "positions_from_the_learned_potential_A": [[2.08, 3.6, 6.89], [-0.0, 2.41, 8.44], [2.08, 1.2, 9.91], [-0.0, 2.4, 13.22], [2.08, 1.2, 14.74], [0.0, 0.0, 16.25], [2.08, 1.21, 19.44], [8.29, 0.03, 20.83], [0.02, 2.44, 22.46], [4.16, 0.0, 6.89], [-2.08, 6.01, 8.44], [0.01, 4.8, 9.91], [-2.08, 6.0, 13.22], [-0.0, 4.8, 14.74], [-2.08, 3.6, 16.25], [0.0, 4.82, 19.44], [-2.07, 3.63, 20.84], [-2.09, 6.03, 22.48], [-2.07, 3.6, 6.89], [4.15, 2.41, 8.44], [6.24, 1.2, 9.91], [4.15, 2.4, 13.22], [6.23, 1.2, 14.74], [4.15, 0.0, 16.25], [6.23, 1.22, 19.44], [4.15, 0.02, 20.83], [4.18, 2.42, 22.46], [0.01, 0.0, 6.89], [2.08, 6.01, 8.44], [4.16, 4.8, 9.91], [2.08, 6.0, 13.22], [4.15, 4.8, 14.74], [2.08, 3.6, 16.25], [4.16, 4.82, 19.44], [2.09, 3.62, 20.81], [2.08, 6.01, 22.47], [1.97, 2.67, 37.91], [3.36, 3.47, 35.57], [1.98, 4.28, 33.25], [1.98, 2.68, 30.92], [3.36, 3.47, 28.61], [1.98, 4.27, 26.29], [4.74, 2.67, 37.91], [6.13, 3.47, 35.57], [4.75, 4.28, 33.25], [4.75, 2.68, 30.92], [6.14, 3.48, 28.6], [4.75, 4.27, 26.27], [-0.8, 2.67, 37.91], [0.59, 3.47, 35.57], [-0.79, 4.28, 33.25], [-0.79, 2.68, 30.92], [0.59, 3.48, 28.61], [-0.79, 4.27, 26.25], [3.36, 0.27, 37.91], [4.75, 1.07, 35.57], [3.36, 1.88, 33.25], [3.36, 0.28, 30.92], [4.75, 1.08, 28.61], [3.35, 1.87, 26.29], [6.13, 0.27, 37.91], [7.52, 1.07, 35.57], [6.13, 1.88, 33.25], [6.13, 0.28, 30.92], [7.52, 1.08, 28.61], [6.13, 1.88, 26.27], [0.59, 0.27, 37.91], [1.98, 1.07, 35.57], [0.59, 1.88, 33.25], [0.59, 0.28, 30.92], [1.98, 1.08, 28.62], [0.59, 1.87, 26.29], [0.59, 5.07, 37.91], [1.98, 5.87, 35.57], [0.59, 6.68, 33.25], [0.59, 5.08, 30.92], [1.98, 5.88, 28.62], [0.59, 6.68, 26.29], [3.36, 5.07, 37.91], [4.75, 5.87, 35.57], [3.36, 6.68, 33.25], [3.36, 5.08, 30.92], [4.75, 5.87, 28.61], [3.36, 6.67, 26.3], [-2.18, 5.07, 37.91], [-0.79, 5.87, 35.57], [-2.18, 6.68, 33.25], [-2.18, 5.08, 30.92], [-0.79, 5.87, 28.61], [-2.18, 6.67, 26.31]], "relaxed_positions_A": [[2.08, 3.6, 6.89], [-0.0, 2.41, 8.44], [2.08, 1.2, 9.91], [0.0, 2.4, 13.22], [2.08, 1.2, 14.74], [0.0, 0.0, 16.25], [2.07, 1.21, 19.52], [8.31, 0.02, 20.95], [0.01, 2.42, 22.55], [4.16, 0.0, 6.89], [-2.08, 6.01, 8.44], [0.01, 4.8, 9.91], [-2.08, 6.0, 13.22], [0.0, 4.8, 14.74], [-2.08, 3.6, 16.25], [-0.01, 4.81, 19.52], [-2.08, 3.61, 20.94], [-2.07, 6.0, 22.56], [-2.07, 3.6, 6.89], [4.15, 2.41, 8.44], [6.24, 1.2, 9.91], [4.15, 2.4, 13.22], [6.23, 1.2, 14.74], [4.15, 0.0, 16.25], [6.23, 1.22, 19.52], [4.15, 0.01, 20.94], [4.17, 2.41, 22.55], [0.01, 0.0, 6.89], [2.08, 6.01, 8.44], [4.16, 4.8, 9.91], [2.08, 6.0, 13.22], [4.15, 4.8, 14.74], [2.08, 3.6, 16.25], [4.15, 4.81, 19.52], [2.08, 3.61, 20.94], [2.08, 6.01, 22.55], [1.9, 2.71, 37.95], [3.29, 3.52, 35.61], [1.9, 4.32, 33.29], [1.9, 2.72, 30.96], [3.35, 3.49, 28.63], [2.0, 4.26, 26.26], [4.67, 2.71, 37.95], [6.06, 3.52, 35.61], [4.67, 4.32, 33.29], [4.67, 2.72, 30.96], [6.12, 3.49, 28.63], [4.77, 4.26, 26.25], [-0.87, 2.71, 37.95], [0.52, 3.52, 35.61], [-0.87, 4.32, 33.29], [-0.87, 2.72, 30.96], [0.57, 3.49, 28.64], [-0.77, 4.26, 26.26], [3.29, 0.31, 37.95], [4.67, 1.12, 35.61], [3.29, 1.92, 33.29], [3.29, 0.32, 30.96], [4.73, 1.09, 28.64], [3.39, 1.86, 26.3], [6.06, 0.31, 37.95], [7.44, 1.12, 35.61], [6.06, 1.92, 33.29], [6.06, 0.32, 30.96], [7.5, 1.09, 28.64], [6.16, 1.86, 26.26], [0.52, 0.31, 37.95], [1.9, 1.12, 35.61], [0.52, 1.92, 33.29], [0.52, 0.32, 30.96], [1.96, 1.09, 28.65], [0.62, 1.86, 26.3], [0.52, 5.11, 37.95], [1.9, 5.92, 35.61], [0.52, 6.72, 33.29], [0.52, 5.12, 30.96], [1.96, 5.89, 28.63], [0.62, 6.66, 26.27], [3.29, 5.11, 37.95], [4.67, 5.92, 35.61], [3.29, 6.72, 33.29], [3.29, 5.12, 30.96], [4.73, 5.89, 28.64], [3.39, 6.66, 26.27], [-2.25, 5.11, 37.95], [-0.86, 5.92, 35.61], [-2.25, 6.72, 33.29], [-2.25, 5.12, 30.96], [-0.81, 5.89, 28.64], [-2.15, 6.67, 26.32]], "largest_force_eV_per_A": 0.022}, "notes_on_the_results": {"warnings": ["Alone, the slab of Cs₂O has states deep in its gap, as a face that isn't fully reconstructed does. Its bare levels, the dipole and the work may therefore be far from a real surface's, and so may the line-up where the crystals hardly bond.", "The Fermi level has reached r²SCAN's own valence band, whose carriers hold it back, so the barriers are less sure. The edges are read just behind the relaxed atoms."]}, "run_times": ["structure search with the learned potential PET-MAD and D3 (90 atoms): 79 s on 16 vCPUs (Intel Xeon).", "r²SCAN+rVV10 potentials and edges of a bulk crystal in our DFT code (3 atoms): 3 s on 16 vCPUs (AMD EPYC).", "HSE06 band edges of a bulk crystal in our DFT code (3 atoms): 13 s on 16 vCPUs (Intel Xeon).", "r²SCAN+rVV10 relaxation of a slab in our DFT code, 2 runs (54 to 90 atoms): 27 to 108 s each on 16 vCPUs (AMD EPYC).", "r²SCAN+rVV10 single point of a slab in our DFT code, 2 runs (54 to 90 atoms): 22 to 149 s each on 16 vCPUs (AMD EPYC).", "r²SCAN+rVV10 relaxation of a slab in our DFT code (36 atoms): 120 s on 16 vCPUs (AMD EPYC).", "r²SCAN+rVV10 single point of a slab in our DFT code (36 atoms): 106 s on 16 vCPUs (AMD EPYC)."]}